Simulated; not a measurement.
{"formula": "La4RhInGe4", "space_group": "C2/m", "property": "magnetic ground state among collinear orders", "method": {"name": "r²SCAN", "program": "dft", "known_error": "On metals with no moment on V to Ni or in an f shell in our tests, it told rightly whether a magnet has a net moment or is an antiferromagnet in 4 of 7, gave moments to 7 of 18 that have no magnetic order, and made weak magnets' moments several times too large. Its competing phases and elements may have used any of our builds. Put on one zero, their energies agreed within 0.13 meV per atom in nine of ten, but about one magnetic run in fifty ended in another state."}, "notes": ["The moments are spins alone, and a site's is that within a sphere whose radius is about 0.4 of its atom's shortest bond.", "A label such as La1 counts that element's sites, in the structure's order."], "caution": "Some of these results are doubtful; see the notes after them.", "structure": {"cell": {"a": 21.234, "b": 4.478, "c": 10.824, "beta": 104.93}, "sites": [["La", "4i", 0.2757, 0, 0.1551], ["La", "4i", 0.3685, 0, 0.503], ["La", "4i", 0.3715, 0, 0.8605], ["La", "4i", 0.4603, 0, 0.2299], ["Rh", "4i", 0.2415, 0, 0.601], ["In", "2a", 0, 0, 0], ["In", "2c", 0, 0, 0.5], ["Ge", "4i", 0.0674, 0, 0.286], ["Ge", "4i", 0.1365, 0, 0.6953], ["Ge", "4i", 0.1411, 0, 0.9403], ["Ge", "4i", 0.1989, 0, 0.3582]], "relaxed_in": "r²SCAN", "starting_structure": "a guess, made by putting other elements into another crystal's structure, and relaxing or resizing it with learned potentials"}, "values": {"magnetic_order": "ferromagnetic", "kind_of_order_is_decided_in_this_method": false, "net_moment_μB_per_formula_unit": 0.3, "magnetisation_T": 0.014, "site_moments_μB": {"La1": 0.08, "La3": 0.03, "Rh": -0.04}, "spin_polarisation_at_fermi_level_percent": -3, "list_of_orders": [{"order": "parallel spins", "energy_meV_per_magnetic_atom": 0}, {"order": "no moments", "energy_meV_per_magnetic_atom": 3.8}]}, "ground_state": {"method": "r²SCAN", "program": "dft", "energy_above_hull_meV_per_atom": 25}, "notes_on_the_results": {"notes": ["By their coarse meshes of k-points, the list's energies can be several meV off.", "The polarisation is averaged over about 0.1 eV, and is negative since it favours the minority spin.", "The magnetic order is undecided, since no order with opposed spins was tried. The values are for parallel spins. DFT often gives a metal weak moments that the real one lacks, so this one's may not be real.", "This is the lowest state found from two collinear starts. The list's distances and energies, per magnetic atom, are from rougher runs with fewer k-points, on the structure relaxed from parallel spins. With the two compared states relaxed and with the full k-points, the best other state lies 1.3 meV per magnetic atom higher. The atoms that count as magnetic here are 1/4 of the La and all of the Rh."]}}